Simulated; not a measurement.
{"series": "Pairs of S on a site of N with a defect on a site of B in zinc-blende BN, at the charge +1", "what_changes": "the partner", "about": "These values are gathered from the members' own records, and the series may have further members that aren't given here. A pair of members is compared in the methods that have both. The methods disagree on it if two put it in opposite orders, each by more than any stated margin, and it's otherwise too close to tell if one is within that margin. Signs are counted likewise. A percentage is null where the mean size is within the margin. Agreement between methods doesn't show that they're right.", "quantities": [{"quantity": "the relaxation volume with the Fermi level tied to the conduction band's edge, in Å³", "methods_and_checks": ["Plane-wave PAW DFT, from supercells' stresses, with each method on its own lattice. Against measurements, and as a share of their mean size, HSE06 missed the volumes of 12 dopants in Si, Ge, GaAs and diamond by 20% on average, the pressure shifts of 16 levels in Si, Ge, GaAs and InP by 19%, and the traceless dipoles of 6 defects in Si and diamond by 26%, with every clear sign right. Most of those levels' shifts are largely the band's own. No other host was checked, and so no oxide or nitride."], "members": [{"member": "C on a site of B", "HSE06": 9.8, "DD-r²SCAN": 10.0, "r²SCAN": 10.2}, {"member": "Si on a site of B", "note": "In the search this pair lay above its separated parts at every Fermi level, so it isn't bound, and would last only while they can't move.", "HSE06": 17.3, "DD-r²SCAN": 17.4, "r²SCAN": 17.7}], "agreement": {"margin": 0.7, "all methods": {"on_each_member's_sign": {"agree": 2, "disagree": 0}, "on_each_pair's_order": {"agree": 1, "disagree": 0}}, "DD-r²SCAN against HSE06": {"on_each_member's_sign": {"agree": 2, "disagree": 0}, "on_each_pair's_order": {"agree": 1, "disagree": 0}, "mean_difference": 0.15, "mean_absolute_difference_as_percent_of_the_mean_size": 1.1, "mean_absolute_difference_in_changes_between_members_as_percent_of_their_mean_size": 1.3}, "r²SCAN against HSE06": {"on_each_member's_sign": {"agree": 2, "disagree": 0}, "on_each_pair's_order": {"agree": 1, "disagree": 0}, "mean_difference": 0.4, "mean_absolute_difference_as_percent_of_the_mean_size": 3.0, "mean_absolute_difference_in_changes_between_members_as_percent_of_their_mean_size": 0.0}}}]}